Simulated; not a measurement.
{"material": "P6₃/mmc Zr(0001) on Pbcn MgNb₂O₆(100)", "family": "metals on semiconductors and insulators", "design": {"substrate": "MgNb2O6", "film": "Zr", "fit": 1}, "method": "One abrupt interface between two stoichiometric slabs in vacuum, at 0 K, with the film strained to the substrate. Indices are on the axes of each space group's standard setting. Each crystal was relaxed beforehand in r²SCAN+rVV10 in VASP. The learned potential PET-MAD ranked its faces and endings, and with D3 chose the arrangement, and but for magnetic metals and some other magnets set the film's thinning and inner displacements and each slab's far face, which DFT holds as they are. r²SCAN+rVV10 in our DFT code (PAW, 480 eV, dipole correction) relaxed up to 6 Å on each side of the interface, and the same atoms of each slab alone, for up to three pairs of endings. The values are those of the pair with the highest work of separation less the cost of its two cuts, which is the potential's less what the bare slabs gain in DFT. Band edges are those of the unstrained bulk crystals in HSE06, plus any spin–orbit shift from r²SCAN in VASP, lined up by the atoms' potentials in each slab's middle, and followed to the interface along any field there.", "check_against_measurements": {"summary": "The barriers were compared with published measurements on 249 pairs, whatever face was measured and with a pair's two barriers related by its measured gap, and were 0.45 eV off for electrons and 0.53 for holes (root mean square), with the largest misses on wide gaps. Their differences between two substrates under one metal beat predicting none, though for electrons only narrowly without the gaps of over 5 eV, but those between two metals on one substrate didn't: they were 0.44 eV off against 0.38, though 70% of those measured at 0.2 eV or more had the right sign. The works were compared with those of 62 pairs, mostly from liquid drops on ceramics or glass and then raised by 28% (the median by which the solid metals' calculated surface energies exceed their liquids' measured surface tensions), and were 0.76 J/m² too high on average, most of all on nitrides, SiC and diamond, and their differences were worse than predicting none (1.04 against 0.54 J/m²). The dipole is unchecked. Where two metals' barriers were calculated to differ by 0.65 eV or more, the measured difference was typically a third of that, so a ranking of metals is the calculation's, and may not hold in real contacts. The 25 electron barriers that were calculated at 0.6 eV or less, with 1.5 eV or more for holes, were 0.5 eV too low on average. About a fifth of the library was added after this comparison: most of its magnets, ordered alloys and semimetals, every crystal of over 24 atoms, and those with Pr, Nd or a noble gas. Eleven electron barriers with those metals, seven of them Cr's, were then 0.77 eV off, or 0.43 without Cr on BN, which was 2.2 eV too low. Three more were stopped unfinished.", "properties": {"electron barrier": {"bar": "missed, with an error in a change of substrate of 0.63 eV, against a bar of 0.40 and 1.31 for predicting no change", "least_change_taken_as_resolved": "0.65 eV"}, "hole barrier": {"bar": "missed, with an error in a change of substrate of 0.80 eV, against a bar of 0.40 and 1.71 for predicting no change", "least_change_taken_as_resolved": "0.8 eV"}}, "failed": {"a barrier's change between two metals on one substrate": "an error of 0.44 eV, against a bar of 0.40 and 0.38 for predicting no change", "work of separation": "an error in a change of 1.04 J/m², against a bar of 0.45 and 0.54 for predicting no change"}}, "known_limit": "Against measurements of liquid metals on crystals with a gap, this method's works of separation did worse than predicting no change. They are those of ideal, clean faces, and can be many times the measured ones, above all on diamond, SiC and nitrides.", "warnings": ["Only those faces of MgNb₂O₆ that have small cells were tried, so it may have one of lower energy.", "Nothing tests how far the two crystals would react in time, or whether this interface could be grown. Other faces, endings or oxygen contents can give very different values."], "caution": "Some of these results are doubtful; see the notes after them.", "substrate": {"formula": "MgNb2O6", "space_group": "Pbcn", "lattice_lengths_A": [14.157, 5.684, 5.014], "face": "(100)", "cells_in_the_ending": 1, "outer_planes_before_relaxing": "Mg, O₄ at 1.2 Å, Nb₂ at 2.3 Å (the cut goes through a plane of Mg₂, and leaves it partly filled, with Mg)", "on_the_relaxed_bare_face": "each element's outermost atom lies at a depth of 0.0 Å for Mg, 0.4 Å for O and 1.5 Å for Nb", "hse06_gap_eV": 5.18, "r2scan_rvv10_gap_without_spin_orbit_coupling_eV": 4.09, "spin_orbit_coupling_included": true, "bare_ionisation_energy_eV": 6.73, "bare_electron_affinity_eV": 1.55}, "film": {"formula": "Zr", "space_group": "P6_3/mmc", "lattice_lengths_A": [3.236, 3.236, 5.14], "face": "(0001)", "cells_in_the_ending": 1, "outer_planes_before_relaxing": "Zr, Zr at 2.6 Å", "note": "The lattice lengths are the unstrained crystal's, and the bare levels the strained film's.", "bare_work_function_eV": 4.35}, "fit": "6 cells of Zr(0001) on 2 of MgNb₂O₆(100), with [1-100] along [010], in 57.0 Å² and 138 atoms; the film is strained by +3.3% and +1.4% in the plane and −1.5% along its normal", "values": {"electron_barrier_eV": 0.89, "hole_barrier_eV": 4.29, "work_of_separation_J_per_m2": 3.5, "shortest_distance_across_A": 1.96, "interface_dipole_eV": 1.9}, "standard_errors": {}, "definitions": {"electron_barrier_eV": "The substrate's conduction edge less the Fermi level.", "hole_barrier_eV": "The Fermi level less the substrate's valence edge.", "work_of_separation_J_per_m2": "The energy to part the interface into two relaxed slabs, with the film still strained.", "shortest_distance_across_A": "The shortest distance between an atom of the substrate and one of the film.", "interface_dipole_eV": "How far joining raises the film's levels against the substrate's, from where a common vacuum level puts them."}, "search": ["the learned potential PET-MAD, with D3's dispersion, relaxed 32 placings, and has a work of separation of 3.67 J/m² for this one", "MgNb₂O₆ ends, before relaxing and in one cell of its face, in Mg, O₄ at 1.2 Å, Nb₂ at 2.3 Å (the cut goes through a plane of Mg₂, and leaves it partly filled, with Mg)", "Zr ends, before relaxing and in one cell of its face, in Zr, Zr at 2.6 Å"], "other_endings": [], "bonding": "shortest distance across 1.96 Å (Zr–O, the film's atom first); contacts within 1.17 times their covalent radii and 0.7 Å of both atoms' shortest: Zr–O 24.6 per nm² at 1.96–2.29 Å, Zr–Nb 1.8 per nm² at 2.93 Å", "structure": {"cell_A": [[0.0, 5.684, 0.0], [-10.029, 0.0, 0.0], [0.0, 0.0, 44.8]], "symbols": "Mg O O O O Nb Nb O O O O Nb Nb O O O O Mg Mg O O O O Nb Nb O O O O Nb Nb O O O O Mg Mg O O O O Nb Nb O O O O Nb Nb O O O O Mg Mg O O O O Nb Nb O O O O Nb Nb O O O O Mg Mg O O O O Nb Nb O O O O Nb Nb O O O O Mg Mg O O O O Nb Nb O O O O Nb Nb O O O O Mg Zr Zr Zr Zr Zr Zr Zr Zr Zr Zr Zr Zr Zr Zr Zr Zr Zr Zr Zr Zr Zr Zr Zr Zr Zr Zr Zr Zr Zr Zr", "substrate_atoms": 108, "positions_from_the_learned_potential_A": [[-1.02, 4.14, 6.72], [-1.82, 2.43, 7.06], [-4.35, 3.43, 7.24], [-4.96, 0.31, 7.28], [-2.35, 5.32, 7.34], [-1.31, 1.19, 8.23], [-3.79, 4.66, 8.4], [-2.96, 0.81, 9.46], [-0.44, 4.96, 9.54], [-0.4, 2.15, 9.68], [-2.89, 3.56, 9.72], [-3.78, 1.8, 10.91], [-1.26, 3.89, 10.92], [-2.15, 2.24, 11.83], [-4.65, 3.44, 11.83], [-4.57, 0.64, 12.05], [-2.07, 5.04, 12.05], [-1.25, 0.94, 13.17], [-3.76, 4.75, 13.17], [-0.44, 5.04, 14.29], [-2.95, 0.64, 14.29], [-2.87, 3.44, 14.51], [-0.36, 2.24, 14.51], [-1.24, 3.89, 15.43], [-3.75, 1.79, 15.43], [-4.61, 3.54, 16.63], [-2.1, 2.14, 16.63], [-2.1, 4.98, 16.79], [-4.61, 0.7, 16.79], [-3.75, 4.64, 17.99], [-1.24, 1.05, 17.99], [-0.36, 5.08, 18.9], [-2.87, 0.6, 18.9], [-2.95, 3.49, 19.13], [-0.44, 2.2, 19.13], [-3.76, 1.9, 20.25], [-1.25, 3.78, 20.25], [-2.07, 2.2, 21.37], [-4.57, 3.49, 21.37], [-4.65, 0.6, 21.59], [-2.15, 5.08, 21.59], [-1.33, 1.05, 22.54], [-3.83, 4.73, 22.38], [-2.81, 0.73, 23.86], [-0.2, 5.02, 23.87], [-0.3, 2.11, 23.83], [-2.85, 3.77, 23.89], [-3.61, 2.25, 25.06], [-1.07, 3.57, 25.05], [-1.89, 2.23, 26.44], [-4.42, 3.66, 26.38], [-4.32, 0.84, 26.41], [-1.95, 4.96, 26.44], [-3.61, 5.13, 25.23], [-6.03, 4.14, 6.72], [-6.83, 2.43, 7.06], [-9.36, 3.43, 7.24], [-9.98, 0.31, 7.28], [-7.37, 5.32, 7.34], [-6.32, 1.19, 8.23], [-8.81, 4.66, 8.4], [-7.97, 0.81, 9.46], [-5.46, 4.96, 9.54], [-5.41, 2.15, 9.68], [-7.9, 3.56, 9.72], [-8.8, 1.8, 10.91], [-6.28, 3.89, 10.92], [-7.16, 2.24, 11.83], [-9.67, 3.44, 11.83], [-9.59, 0.64, 12.05], [-7.08, 5.04, 12.05], [-6.27, 0.94, 13.17], [-8.78, 4.75, 13.17], [-5.46, 5.04, 14.29], [-7.96, 0.64, 14.29], [-7.88, 3.44, 14.51], [-5.37, 2.24, 14.51], [-6.26, 3.89, 15.43], [-8.77, 1.79, 15.43], [-9.63, 3.54, 16.63], [-7.12, 2.14, 16.63], [-7.12, 4.98, 16.79], [-9.63, 0.7, 16.79], [-8.77, 4.64, 17.99], [-6.26, 1.05, 17.99], [-5.37, 5.08, 18.9], [-7.88, 0.6, 18.9], [-7.96, 3.49, 19.13], [-5.46, 2.2, 19.13], [-8.78, 1.9, 20.25], [-6.27, 3.78, 20.25], [-7.08, 2.2, 21.37], [-9.59, 3.49, 21.37], [-9.67, 0.6, 21.59], [-7.16, 5.08, 21.59], [-6.36, 1.04, 22.54], [-8.85, 4.73, 22.4], [-7.86, 0.77, 23.84], [-5.21, 4.98, 23.87], [-5.29, 2.05, 23.83], [-7.87, 3.8, 23.92], [-8.65, 2.25, 25.06], [-6.07, 3.52, 25.05], [-6.91, 2.13, 26.39], [-9.42, 3.74, 26.43], [-9.34, 0.91, 26.39], [-6.9, 4.94, 26.38], [-8.59, 5.2, 25.26], [-4.34, 3.56, 38.08], [-2.66, 2.65, 35.68], [-4.33, 3.56, 33.1], [-2.52, 2.61, 30.57], [-4.41, 3.56, 28.42], [-7.69, 3.56, 38.08], [-6.0, 2.65, 35.68], [-7.68, 3.56, 33.1], [-6.25, 2.51, 30.52], [-7.72, 3.56, 27.88], [-6.02, 0.72, 38.08], [-4.33, 5.49, 35.68], [-6.01, 0.72, 33.1], [-4.33, 0.08, 30.49], [-6.01, 0.69, 27.68], [-1.0, 3.56, 38.08], [-9.35, 2.65, 35.68], [-0.99, 3.56, 33.1], [-9.36, 2.89, 30.56], [-1.04, 3.63, 27.95], [-9.36, 0.72, 38.08], [-7.67, 5.49, 35.68], [-9.35, 0.72, 33.1], [-7.44, 5.37, 30.5], [-9.34, 0.75, 28.35], [-2.67, 0.72, 38.08], [-0.99, 5.49, 35.68], [-2.66, 0.72, 33.1], [-1.16, 5.47, 30.56], [-2.61, 0.76, 27.8]], "relaxed_positions_A": [[-1.02, 4.14, 6.72], [-1.82, 2.43, 7.06], [-4.35, 3.43, 7.24], [-4.96, 0.31, 7.28], [-2.35, 5.32, 7.34], [-1.31, 1.19, 8.23], [-3.79, 4.66, 8.4], [-2.96, 0.81, 9.46], [-0.44, 4.96, 9.54], [-0.4, 2.15, 9.68], [-2.89, 3.56, 9.72], [-3.78, 1.8, 10.91], [-1.26, 3.89, 10.92], [-2.15, 2.24, 11.83], [-4.65, 3.44, 11.83], [-4.57, 0.64, 12.05], [-2.07, 5.04, 12.05], [-1.25, 0.94, 13.17], [-3.76, 4.75, 13.17], [-0.44, 5.04, 14.29], [-2.95, 0.64, 14.29], [-2.87, 3.44, 14.51], [-0.36, 2.24, 14.51], [-1.24, 3.89, 15.43], [-3.75, 1.79, 15.43], [-4.61, 3.54, 16.63], [-2.1, 2.14, 16.63], [-2.1, 4.98, 16.79], [-4.61, 0.7, 16.79], [-3.75, 4.64, 17.99], [-1.24, 1.05, 17.99], [-0.36, 5.08, 18.9], [-2.87, 0.6, 18.9], [-2.95, 3.49, 19.13], [-0.44, 2.2, 19.13], [-3.76, 1.9, 20.25], [-1.25, 3.78, 20.25], [-2.07, 2.2, 21.37], [-4.57, 3.49, 21.37], [-4.65, 0.6, 21.59], [-2.15, 5.08, 21.59], [-1.31, 1.06, 22.57], [-3.83, 4.74, 22.4], [-2.8, 0.77, 23.86], [-0.2, 5.04, 23.86], [-0.31, 2.13, 23.82], [-2.88, 3.82, 23.94], [-3.6, 2.29, 25.09], [-1.08, 3.59, 25.08], [-1.83, 2.23, 26.47], [-4.44, 3.75, 26.34], [-4.33, 0.93, 26.45], [-1.99, 4.93, 26.48], [-3.61, 5.19, 25.26], [-6.03, 4.14, 6.72], [-6.83, 2.43, 7.06], [-9.36, 3.43, 7.24], [-9.98, 0.31, 7.28], [-7.37, 5.32, 7.34], [-6.32, 1.19, 8.23], [-8.81, 4.66, 8.4], [-7.97, 0.81, 9.46], [-5.46, 4.96, 9.54], [-5.41, 2.15, 9.68], [-7.9, 3.56, 9.72], [-8.8, 1.8, 10.91], [-6.28, 3.89, 10.92], [-7.16, 2.24, 11.83], [-9.67, 3.44, 11.83], [-9.59, 0.64, 12.05], [-7.08, 5.04, 12.05], [-6.27, 0.94, 13.17], [-8.78, 4.75, 13.17], [-5.46, 5.04, 14.29], [-7.96, 0.64, 14.29], [-7.88, 3.44, 14.51], [-5.37, 2.24, 14.51], [-6.26, 3.89, 15.43], [-8.77, 1.79, 15.43], [-9.63, 3.54, 16.63], [-7.12, 2.14, 16.63], [-7.12, 4.98, 16.79], [-9.63, 0.7, 16.79], [-8.77, 4.64, 17.99], [-6.26, 1.05, 17.99], [-5.37, 5.08, 18.9], [-7.88, 0.6, 18.9], [-7.96, 3.49, 19.13], [-5.46, 2.2, 19.13], [-8.78, 1.9, 20.25], [-6.27, 3.78, 20.25], [-7.08, 2.2, 21.37], [-9.59, 3.49, 21.37], [-9.67, 0.6, 21.59], [-7.16, 5.08, 21.59], [-6.34, 1.05, 22.58], [-8.84, 4.73, 22.41], [-7.85, 0.81, 23.84], [-5.22, 5.0, 23.86], [-5.26, 2.05, 23.81], [-7.89, 3.84, 23.94], [-8.67, 2.31, 25.09], [-6.08, 3.5, 25.06], [-6.93, 2.16, 26.43], [-9.41, 3.81, 26.43], [-9.36, 0.93, 26.34], [-6.87, 4.91, 26.39], [-8.54, 5.23, 25.28], [-4.35, 3.57, 38.06], [-2.67, 2.65, 35.67], [-4.34, 3.56, 33.08], [-2.53, 2.58, 30.58], [-4.3, 3.56, 28.34], [-7.7, 3.57, 38.06], [-6.01, 2.65, 35.67], [-7.69, 3.56, 33.08], [-6.17, 2.57, 30.52], [-7.72, 3.53, 27.96], [-6.02, 0.73, 38.06], [-4.34, 5.49, 35.67], [-6.01, 0.72, 33.08], [-4.34, 0.01, 30.5], [-6.03, 0.67, 27.75], [-1.01, 3.57, 38.06], [-9.35, 2.65, 35.67], [-1.0, 3.56, 33.08], [-9.35, 2.81, 30.58], [-0.99, 3.63, 28.02], [-9.37, 0.73, 38.06], [-7.68, 5.49, 35.67], [-9.36, 0.72, 33.08], [-7.54, 5.43, 30.49], [-9.42, 0.72, 28.3], [-2.68, 0.73, 38.06], [-1.0, 5.49, 35.67], [-2.67, 0.72, 33.08], [-1.16, 5.45, 30.58], [-2.61, 0.79, 27.86]], "largest_force_eV_per_A": 0.048}, "notes_on_the_results": {"warnings": ["MgNb₂O₆'s bare levels, and so the dipole, are those of its partly filled plane, and may be far from a real surface's. So may the line-up, where the crystals hardly bond.", "The joined cell has rearranged, moving an atom of Mg in MgNb₂O₆ by 2.1 Å, and another search could end elsewhere."]}, "run_times": ["structure search with the learned potential PET-MAD and D3 (138 atoms): 524 s on 16 vCPUs (AMD EPYC).", "r²SCAN+rVV10 potentials and edges of a bulk crystal in our DFT code (36 atoms): 7 s on 16 vCPUs (AMD EPYC).", "HSE06 band edges of a bulk crystal in our DFT code (36 atoms): 15 s on 60 vCPUs (AMD EPYC).", "r²SCAN+rVV10 relaxation of a slab in our DFT code, 2 runs (108 to 138 atoms): 67 to 400 s each on 16 vCPUs (AMD EPYC).", "r²SCAN+rVV10 single point of a slab in our DFT code, 2 runs (108 to 138 atoms): 102 to 268 s each on 16 vCPUs (AMD EPYC).", "r²SCAN+rVV10 relaxation of a slab in our DFT code (30 atoms): 121 s on 16 vCPUs (AMD EPYC).", "r²SCAN+rVV10 single point of a slab in our DFT code (30 atoms): 85 s on 16 vCPUs (AMD EPYC)."]}